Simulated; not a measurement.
{"series": "Selective deposition: Mo(CO)₆ [hexacarbonylmolybdenum] on a layer of nPrCOOH [butanoic acid] on each surface", "what_changes": "the surface", "about": "These values are gathered from the members' own records, and the series may have further members that aren't given here. A pair of members is compared in the methods that have both. The methods disagree on it if two put it in opposite orders, each by more than any stated margin, and it's otherwise too close to tell if one is within that margin. Signs are counted likewise. A percentage is null where the mean size is within the margin. Agreement between methods doesn't show that they're right.", "quantities": [{"quantity": "the whole precursor's adsorption energy on the full layer, in eV", "methods_and_checks": ["Plane-wave PAW DFT on slabs in the DFT code. Learned potentials proposed the structures, r²SCAN+rVV10 converged them, and any other method is a single point on those. Energies have no zero-point terms. Each member has the fastest of its searched reactions, by transition-state theory at 250 °C and 10 Pa, so the sort can change along the series. A product can fall back until its by-product leaves, or until a further step uses it up, which is assumed to take a second. An H atom that splits off an arriving molecule on a metal is assumed not to return. The layer is one packing in a small periodic cell, on an ideal slab, and a missing molecule repeats in every cell. A real layer has a range of gaps, and boundaries and dirt, and can spread aside to make room. A co-reactant can also change it, as by hydrolysing a silane's remaining ligands. So these numbers don't say whether a real film grows. No barrier in a layer has been checked against a measurement. Forty cases on layers were searched again, from another seed and with twice the effort. In r²SCAN+rVV10, 76 bound states moved by 0.06 eV on average (5% of the binding), and three were lower by 0.2 to 0.9 eV. 126 reactions' tops moved by 0.15 eV (13% of their mean distance from the gas's level): 12 were lower by 0.2 to 1.3 eV, and 14 higher by 0.2 to 1.0. So the fastest rate at 250 °C moved over a hundredfold on 17 of 75 faces. Both searches share their potentials and their rules for sites, and can miss the same path. These are calculated steps on ideal slabs, and no forecast of whether or where a film grows, even where the methods agree. A rule that we built on such steps called 22 of 50 published cases of selective deposition rightly (44%), where always saying “no selectivity” gets 25."], "members": [{"member": "amorphous Al₂O₃ with 7.2 OH per nm²", "r²SCAN+rVV10": -0.5, "rev-vdW-DF2": -0.42, "optB88-vdW": -0.64, "HSE06-D3(BJ)": -0.51, "ωB97M-V": -0.54}, {"member": "amorphous SiO₂ with 4.1 OH per nm²", "r²SCAN+rVV10": -0.54, "rev-vdW-DF2": -0.46, "optB88-vdW": -0.74, "HSE06-D3(BJ)": -0.59, "ωB97M-V": -0.59}, {"member": "amorphous Si₃N₄ with 4.3 NH₂ and 4.3 NH per nm²", "r²SCAN+rVV10": -0.51, "rev-vdW-DF2": -0.39, "optB88-vdW": -0.67, "HSE06-D3(BJ)": -0.53, "ωB97M-V": -0.58}, {"member": "bare Mo(110)", "r²SCAN+rVV10": -0.49, "rev-vdW-DF2": -0.38, "optB88-vdW": -0.62}]}, {"quantity": "the energy of the fastest reaction's top on the full layer, from the reactants, in eV"}, {"quantity": "the whole precursor's adsorption energy on the layer with one molecule missing, in eV", "methods_and_checks": ["Plane-wave PAW DFT on slabs in the DFT code. Learned potentials proposed the structures, r²SCAN+rVV10 converged them, and any other method is a single point on those. Energies have no zero-point terms. Each member has the fastest of its searched reactions, by transition-state theory at 250 °C and 10 Pa, so the sort can change along the series. A product can fall back until its by-product leaves, or until a further step uses it up, which is assumed to take a second. An H atom that splits off an arriving molecule on a metal is assumed not to return. The layer is one packing in a small periodic cell, on an ideal slab, and a missing molecule repeats in every cell. A real layer has a range of gaps, and boundaries and dirt, and can spread aside to make room. A co-reactant can also change it, as by hydrolysing a silane's remaining ligands. So these numbers don't say whether a real film grows. No barrier in a layer has been checked against a measurement. Forty cases on layers were searched again, from another seed and with twice the effort. In r²SCAN+rVV10, 76 bound states moved by 0.06 eV on average (5% of the binding), and three were lower by 0.2 to 0.9 eV. 126 reactions' tops moved by 0.15 eV (13% of their mean distance from the gas's level): 12 were lower by 0.2 to 1.3 eV, and 14 higher by 0.2 to 1.0. So the fastest rate at 250 °C moved over a hundredfold on 17 of 75 faces. Both searches share their potentials and their rules for sites, and can miss the same path. These are calculated steps on ideal slabs, and no forecast of whether or where a film grows, even where the methods agree. A rule that we built on such steps called 22 of 50 published cases of selective deposition rightly (44%), where always saying “no selectivity” gets 25."], "members": [{"member": "amorphous Al₂O₃ with 7.2 OH per nm²", "r²SCAN+rVV10": -0.89, "rev-vdW-DF2": -0.65, "optB88-vdW": -1.1, "HSE06-D3(BJ)": -0.88, "ωB97M-V": -0.98}, {"member": "amorphous SiO₂ with 4.1 OH per nm²", "r²SCAN+rVV10": -0.71, "rev-vdW-DF2": -0.62, "optB88-vdW": -0.89, "HSE06-D3(BJ)": -0.76, "ωB97M-V": -0.73}, {"member": "amorphous Si₃N₄ with 4.3 NH₂ and 4.3 NH per nm²", "r²SCAN+rVV10": -0.65, "rev-vdW-DF2": -0.54, "optB88-vdW": -0.82, "HSE06-D3(BJ)": -0.66, "ωB97M-V": -0.69}, {"member": "bare Mo(110)", "note": "It binds more strongly beyond a barrier to its entry.", "r²SCAN+rVV10": -0.93, "rev-vdW-DF2": -0.55, "optB88-vdW": -0.73}]}, {"quantity": "the energy of the fastest reaction's top on the layer with one molecule missing, from the reactants, in eV"}]}